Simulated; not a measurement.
{"material": "I-42d ZnSnAs₂(100) on F-43m BeSe(100)", "family": "junctions of semiconductors and insulators", "design": {"substrate": "BeSe", "film": "ZnSnAs2", "fit": 1}, "method": "One abrupt interface between two stoichiometric slabs in vacuum, at 0 K, with the film strained to the substrate. Indices are on the axes of each space group's standard setting. Each crystal was relaxed beforehand in r²SCAN+rVV10 in VASP. The learned potential PET-MAD ranked its faces and endings, and with D3 chose the arrangement, and but for magnetic metals and some other magnets set the film's thinning and inner displacements and each slab's far face, which DFT holds as they are. r²SCAN+rVV10 in our DFT code (PAW, 480 eV, dipole correction) relaxed up to 6 Å on each side of the interface, and the same atoms of each slab alone, for up to three pairs of endings. The values are those of the pair with the highest work of separation less the cost of its two cuts, which is the potential's less what the bare slabs gain in DFT. Band edges are those of the unstrained bulk crystals in HSE06, plus any spin–orbit shift from r²SCAN in VASP, lined up by the atoms' potentials in each slab's middle, and followed to the interface along any field there.", "check_against_measurements": {"summary": "The valence offsets were compared with published measurements on 103 pairs, whatever face was measured, and the conduction offsets on 40, many of them derived from measured gaps. They were 0.91 and 0.93 eV off (root mean square). Half of the valence offsets were within 0.38 eV, but 19 missed by over 1 eV, and the worst by 3.9 eV. Sorted afterwards, those with a face that is said to be made neutral by a partly filled plane, or with a warning of a field, did no better than predicting no change, and those with a gap of over 6 eV were about 1.2 eV off. The work and the dipole are unchecked. About a fifth of the library was added after this comparison: most of its magnets, ordered alloys and semimetals, every crystal of over 24 atoms, and those with Pr, Nd or a noble gas.", "properties": {"valence offset": {"bar": "missed, with a mean error in a change of 0.92 eV, against a bar of 0.35 and 1.76 for predicting no change", "least_change_taken_as_resolved": "0.95 eV"}, "conduction offset": {"bar": "missed, with a mean error in a change of 0.70 eV, against a bar of 0.35 and 1.42 for predicting no change", "least_change_taken_as_resolved": "0.95 eV"}}}, "warnings": ["Nothing tests how far the two crystals would react in time, or whether this interface could be grown. Other faces, endings or oxygen contents can give very different values."], "caution": "Some of these results are doubtful; see the notes after them.", "substrate": {"formula": "BeSe", "space_group": "F-43m", "lattice_lengths_A": [5.156, 5.156, 5.156], "face": "(100)", "cells_in_the_ending": 2, "outer_planes_before_relaxing": "Se, Be₂ at 1.3 Å, Se₂ at 2.6 Å", "on_the_relaxed_bare_face": "each element's outermost atom lies at a depth of 0.0 Å for Se and 1.5 Å for Be", "hse06_gap_eV": 3.34, "r2scan_rvv10_gap_without_spin_orbit_coupling_eV": 3.06, "spin_orbit_coupling_included": true, "bare_ionisation_energy_eV": 7.63, "bare_electron_affinity_eV": 4.3}, "film": {"formula": "ZnSnAs2", "space_group": "I-42d", "lattice_lengths_A": [5.851, 5.851, 11.709], "face": "(100)", "cells_in_the_ending": 1, "outer_planes_before_relaxing": "As₂, Zn₂Sn₂ at 1.6 Å, As₄ at 3.1 Å (the cut goes through a plane of As₄, and leaves it partly filled, with As₂)", "on_the_relaxed_bare_face": "each element's outermost atom lies at a depth of 0.0 Å for As, 1.5 Å for Sn and 1.7 Å for Zn", "note": "The lattice lengths are the unstrained crystal's, and the bare levels the strained film's.", "hse06_gap_eV": 0.64, "r2scan_rvv10_gap_without_spin_orbit_coupling_eV": 0.35, "spin_orbit_coupling_included": true, "bare_ionisation_energy_eV": 5.0, "bare_electron_affinity_eV": 4.35}, "fit": "2 cells of ZnSnAs₂(100) on 10 of BeSe(100), with [001] along [02-1], in 132.9 Å² and 268 atoms; the film is strained by −1.5% and −1.6% in the plane and +1.6% along its normal", "values": {"valence_offset_eV": 1.54, "conduction_offset_eV": -1.15, "work_of_separation_J_per_m2": 0.86, "shortest_distance_across_A": 2.21, "interface_dipole_eV": -1.1, "alignment": "straddling (type I), with the lower conduction edge in ZnSnAs₂ and the higher valence edge in ZnSnAs₂"}, "standard_errors": {"work_of_separation_J_per_m2": 0.06, "valence_offset_eV": 0.27, "conduction_offset_eV": 0.27, "interface_dipole_eV": 0.1, "shortest_distance_across_A": 0.02}, "definitions": {"valence_offset_eV": "The film's valence edge less the substrate's.", "conduction_offset_eV": "The film's conduction edge less the substrate's.", "work_of_separation_J_per_m2": "The energy to part the interface into two relaxed slabs, with the film still strained.", "shortest_distance_across_A": "The shortest distance between an atom of the substrate and one of the film.", "interface_dipole_eV": "How far joining raises the film's levels against the substrate's, from where a common vacuum level puts them.", "standard_errors": "Rough allowances for tied endings, a field in a slab, charge in r²SCAN's bands or a semimetal's gap on the k-mesh. They aren't statistical, and leave out the method's own error."}, "search": ["the learned potential PET-MAD, with D3's dispersion, relaxed 96 placings of 4 pairs of endings, and has a work of separation of 0.82 J/m² for this one", "BeSe(100) is made neutral by a partly filled outer plane, and ends, before relaxing and in 2 cells of its face, in Se, Be₂ at 1.3 Å, Se₂ at 2.6 Å", "ZnSnAs₂ ends, before relaxing and in one cell of its face, in As₂, Zn₂Sn₂ at 1.6 Å, As₄ at 3.1 Å (the cut goes through a plane of As₄, and leaves it partly filled, with As₂)"], "other_endings": ["in the same DFT with BeSe ending in Be, Se₂ at 1.3 Å, Be₂ at 2.6 Å and ZnSnAs₂ ending in ZnSn, As₄ at 1.5 Å, Zn₂Sn₂ at 2.9 Å (the cut goes through a plane of Zn₂Sn₂, and leaves it partly filled, with ZnSn), which ranks 0.09 J/m² behind: valence offset +0.99 eV, conduction offset −1.70 eV, dipole −0.91 eV and work of separation 0.74 J/m², with a bare ionisation energy of 6.28 eV for BeSe, a bare ionisation energy of 4.38 eV for ZnSnAs₂ and As–Be nearest across (its joined cell's furthest atom, of Be, moved 3.62 Å; less sure, for a rearranged joined cell and a rearranged bare slab)", "in the same DFT with BeSe ending in Be, Se₂ at 1.3 Å, Be₂ at 2.6 Å, which ranks 0.43 J/m² behind: valence offset +0.34 eV, conduction offset −2.36 eV, dipole −0.95 eV and work of separation 0.32 J/m², with a bare ionisation energy of 6.28 eV for BeSe and As–Be nearest across (its joined cell's furthest atom, of Be, moved 1.28 Å; less sure, for a rearranged joined cell and a rearranged bare slab)", "another pair of endings ties with the first, in this ranking or in the potential's alone, so its values could have come first"], "bonding": "shortest distance across 2.21 Å (As–Be, the film's atom first); contacts within 1.17 times their covalent radii and 0.7 Å of both atoms' shortest: As–Be 5.3 per nm² at 2.21–2.35 Å, Zn–Se 2.3 per nm² at 2.37–2.78 Å, As–Se 1.5 per nm² at 2.44–2.59 Å, Sn–Se 0.8 per nm² at 2.64 Å", "structure": {"cell_A": [[-3.645, 10.936, 0.0], [-10.936, -3.645, 0.0], [0.0, 0.0, 56.0]], "symbols": "Se Be Be Se Se Be Be Se Se Be Be Se Se Be Be Se Se Be Be Se Se Be Be Se Se Be Be Se Se Be Be Se Se Be Be Se Se Be Be Se Se Be Be Se Se Be Be Se Se Be Be Se Se Be Be Se Se Be Be Se Se Be Be Se Se Be Be Se Se Be Be Se Se Be Be Se Se Be Be Se Se Be Be Se Se Be Be Se Se Be Be Se Se Be Be Se Se Be Be Se Se Be Be Se Se Be Be Se Se Be Be Se Se Be Be Se Se Be Be Se Se Be Be Se Se Be Be Se Se Be Be Se Se Be Be Se Se Be Be Se As As Zn Zn Sn Sn As As As As Zn Zn Sn Sn As As As As Zn Zn Sn Sn As As As As Zn Zn Sn Sn As As As As Zn Zn Sn Sn As As As As Zn Zn Sn Sn As As As As Zn Zn Sn Sn As As As As Zn Zn Sn Sn As As As As Zn Zn Sn Sn As As As As Zn Zn Sn Sn As As As As Zn Zn Sn Sn As As As As Zn Zn Sn Sn As As As As Zn Zn Sn Sn As As As As Zn Zn Sn Sn As As As As Zn Zn Sn Sn As As As As Zn Zn Sn Sn As As", "substrate_atoms": 140, "positions_from_the_learned_potential_A": [[-9.12, 3.64, 6.74], [-10.47, 3.64, 8.28], [-7.77, 3.64, 8.29], [-7.29, 5.47, 9.44], [-7.29, 1.82, 9.44], [-9.12, 5.49, 10.74], [-9.12, 1.8, 10.74], [-9.11, 3.64, 12.01], [-5.47, 3.65, 12.03], [-10.94, 3.65, 13.3], [-7.29, 3.65, 13.3], [-7.29, 5.47, 14.59], [-7.29, 1.82, 14.59], [-9.11, 5.47, 15.88], [-9.11, 1.82, 15.88], [-9.11, 3.65, 17.17], [-5.47, 3.65, 17.17], [-10.94, 3.65, 18.46], [-7.29, 3.65, 18.46], [-7.32, 5.44, 19.73], [-7.3, 1.81, 19.77], [-9.12, 5.46, 21.06], [-9.15, 1.85, 21.03], [-9.19, 3.65, 22.38], [-5.42, 3.56, 22.24], [-7.33, 0.28, 23.4], [-7.26, 3.73, 23.44], [-6.94, 1.9, 24.79], [-12.76, 7.29, 6.74], [-14.11, 7.29, 8.28], [-11.42, 7.29, 8.29], [-7.29, -1.82, 9.44], [-10.94, 5.47, 9.44], [-9.12, -1.8, 10.74], [-12.76, 5.44, 10.74], [-12.76, 7.29, 12.01], [-9.11, 7.29, 12.03], [-10.94, -3.65, 13.3], [-10.94, 7.29, 13.3], [-7.29, -1.82, 14.59], [-10.94, 5.47, 14.59], [-9.11, -1.82, 15.88], [-12.76, 5.47, 15.88], [-12.76, 7.29, 17.17], [-9.11, 7.29, 17.17], [-10.94, -3.65, 18.46], [-10.94, 7.29, 18.46], [-7.28, -1.81, 19.76], [-10.93, 5.46, 19.76], [-9.1, -1.76, 21.02], [-12.77, 5.43, 21.01], [-12.7, 7.27, 22.28], [-9.04, 7.33, 22.34], [-10.95, 3.67, 23.9], [-10.85, 6.91, 23.41], [-10.55, 5.59, 25.03], [-1.83, 3.64, 6.74], [-3.18, 3.64, 8.28], [-11.42, -0.0, 8.29], [-10.94, 1.82, 9.44], [-10.94, -1.82, 9.44], [-12.76, 1.85, 10.74], [-1.82, 1.8, 10.74], [-1.82, 3.64, 12.01], [-9.11, -0.0, 12.03], [-3.65, 3.65, 13.3], [-10.94, 0.0, 13.3], [-10.94, 1.82, 14.59], [-10.94, -1.82, 14.59], [-1.82, 5.47, 15.88], [-1.82, 1.82, 15.88], [-1.82, 3.65, 17.17], [-9.11, -0.0, 17.17], [-3.65, 3.65, 18.46], [-10.94, 0.0, 18.46], [-10.96, 1.84, 19.75], [-10.93, -1.81, 19.75], [-12.75, 1.83, 21.08], [-1.84, 1.88, 21.0], [-1.87, 3.64, 22.38], [-9.21, 0.05, 22.34], [-10.93, -3.3, 23.29], [-11.06, -0.03, 23.78], [-10.53, -2.01, 24.9], [-5.47, 7.29, 6.74], [-6.82, 7.29, 8.28], [-4.12, 7.29, 8.29], [-3.65, 9.11, 9.44], [-3.64, 5.47, 9.44], [-5.47, 9.14, 10.74], [-5.47, 5.44, 10.74], [-5.47, 7.29, 12.01], [-12.76, 3.65, 12.03], [-7.29, 7.29, 13.3], [-3.65, 7.29, 13.3], [-3.65, 9.11, 14.59], [-3.65, 5.47, 14.59], [-5.47, 9.11, 15.88], [-5.47, 5.47, 15.88], [-5.47, 7.29, 17.17], [-12.76, 3.65, 17.17], [-7.29, 7.29, 18.46], [-3.65, 7.29, 18.46], [-3.63, 9.12, 19.73], [-3.61, 5.46, 19.73], [-5.47, 9.18, 20.94], [-5.46, 5.39, 20.92], [-5.53, 7.29, 22.07], [-12.78, 3.68, 22.43], [-3.68, 3.66, 23.72], [-3.82, 6.92, 23.23], [-4.3, 5.59, 24.84], [-5.47, -0.0, 6.74], [-6.82, -0.0, 8.28], [-4.12, -0.0, 8.29], [-3.65, 1.82, 9.44], [-7.29, 9.11, 9.44], [-5.47, 1.85, 10.74], [-9.12, 9.09, 10.74], [-5.47, -0.0, 12.01], [-1.82, -0.0, 12.03], [-7.29, -0.0, 13.3], [-3.65, 0.0, 13.3], [-3.65, 1.82, 14.59], [-7.29, 9.11, 14.59], [-5.47, 1.82, 15.88], [-5.47, -1.82, 15.88], [-5.47, 0.0, 17.17], [-1.82, 0.0, 17.17], [-7.29, 0.0, 18.46], [-3.65, 0.0, 18.46], [-3.65, 1.81, 19.72], [-7.3, 9.13, 19.71], [-5.44, 1.73, 21.02], [-5.45, -1.81, 21.03], [-5.4, -0.08, 22.4], [-1.86, 0.06, 22.28], [-7.15, 7.36, 23.63], [-3.57, -0.01, 23.86], [-6.48, 9.08, 24.75], [-5.36, 7.56, 49.24], [-13.03, 6.92, 49.26], [-12.39, 1.04, 47.26], [-9.25, -2.3, 47.55], [-3.67, 9.08, 47.69], [-11.3, 3.53, 47.68], [-10.86, -0.72, 46.47], [-3.62, 4.91, 46.25], [-5.49, 10.19, 46.17], [-12.81, 4.72, 45.93], [-11.82, 6.58, 44.72], [-2.75, 6.56, 44.66], [-9.96, 1.12, 44.76], [-0.88, 1.15, 44.72], [-4.54, 7.48, 43.37], [-13.52, 7.52, 43.23], [-11.97, 1.97, 43.23], [-2.72, 2.01, 43.1], [-1.8, 3.83, 41.75], [-9.1, -1.63, 41.75], [-3.63, 9.3, 41.75], [-10.92, 3.83, 41.75], [-10.92, -0.72, 40.39], [-3.49, 4.79, 40.26], [-5.59, 10.17, 40.26], [-12.74, 4.74, 40.13], [-11.83, 6.57, 38.78], [-2.72, 6.57, 38.78], [-10.01, 1.1, 38.77], [-0.89, 1.1, 38.77], [-4.54, 7.48, 37.42], [-13.52, 7.52, 37.29], [-11.97, 1.97, 37.29], [-2.72, 2.01, 37.16], [-1.8, 3.83, 35.81], [-9.1, -1.63, 35.8], [-3.63, 9.3, 35.8], [-10.92, 3.83, 35.8], [-10.92, -0.72, 34.45], [-3.49, 4.79, 34.32], [-5.59, 10.17, 34.32], [-12.74, 4.74, 34.18], [-11.83, 6.57, 32.83], [-2.72, 6.57, 32.83], [-10.01, 1.1, 32.83], [-0.89, 1.1, 32.83], [-4.54, 7.48, 31.48], [-13.52, 7.52, 31.35], [-11.97, 1.97, 31.34], [-2.72, 2.01, 31.21], [-1.77, 3.83, 29.93], [-9.14, -1.66, 29.84], [-3.64, 9.3, 29.78], [-10.92, 3.83, 29.79], [-10.95, -0.66, 28.49], [-3.47, 4.58, 28.41], [-1.93, -0.59, 28.29], [-12.86, 4.49, 28.09], [-11.6, 6.28, 27.1], [-2.37, 5.93, 26.71], [-9.77, 1.1, 26.94], [-1.43, 1.56, 26.77], [-11.42, 1.82, 25.11], [-3.59, 1.92, 25.23], [-10.83, 5.74, 49.24], [-7.56, 8.75, 49.26], [-6.92, 2.87, 47.26], [-3.78, -0.48, 47.55], [-9.14, 7.26, 47.69], [-5.83, 5.35, 47.68], [-5.39, 1.1, 46.47], [-9.09, 3.09, 46.25], [-10.96, 8.37, 46.17], [-7.34, 6.54, 45.93], [-6.35, 8.41, 44.72], [-8.22, 4.73, 44.66], [-4.49, 2.94, 44.76], [-6.35, -0.67, 44.72], [-10.01, 5.66, 43.37], [-8.05, 9.34, 43.23], [-6.5, 3.79, 43.23], [-8.19, 0.19, 43.1], [-7.27, 2.01, 41.75], [-3.63, 0.19, 41.75], [-9.1, 7.48, 41.75], [-5.45, 5.66, 41.75], [-5.45, 1.1, 40.39], [-8.96, 2.96, 40.26], [-11.06, 8.35, 40.26], [-7.27, 6.57, 40.13], [-6.36, 8.39, 38.78], [-8.19, 4.75, 38.78], [-4.54, 2.92, 38.77], [-6.36, -0.72, 38.77], [-10.01, 5.66, 37.42], [-8.05, 9.34, 37.29], [-6.5, 3.79, 37.29], [-8.19, 0.19, 37.16], [-7.27, 2.01, 35.81], [-3.63, 0.19, 35.8], [-9.1, 7.48, 35.8], [-5.45, 5.66, 35.8], [-5.45, 1.1, 34.45], [-8.96, 2.96, 34.32], [-11.06, 8.35, 34.32], [-7.27, 6.57, 34.18], [-6.36, 8.39, 32.83], [-8.19, 4.75, 32.83], [-4.54, 2.92, 32.83], [-6.36, -0.72, 32.83], [-10.01, 5.66, 31.48], [-8.05, 9.34, 31.35], [-6.5, 3.79, 31.34], [-8.19, 0.19, 31.21], [-7.33, 2.02, 29.93], [-3.58, 0.2, 29.9], [-9.12, 7.46, 29.89], [-5.37, 5.67, 29.84], [-5.53, 0.99, 28.76], [-8.83, 3.09, 28.33], [-11.1, 8.26, 28.38], [-7.22, 6.71, 28.29], [-6.98, 8.8, 27.04], [-7.39, 4.66, 27.0], [-5.19, 2.97, 27.12], [-5.81, -1.01, 27.12], [-6.89, 5.47, 24.76], [-7.83, -0.2, 25.6]], "relaxed_positions_A": [[-9.12, 3.64, 6.74], [-10.47, 3.64, 8.28], [-7.77, 3.64, 8.29], [-7.29, 5.47, 9.44], [-7.29, 1.82, 9.44], [-9.12, 5.49, 10.74], [-9.12, 1.8, 10.74], [-9.11, 3.64, 12.01], [-5.47, 3.65, 12.03], [-10.94, 3.65, 13.3], [-7.29, 3.65, 13.3], [-7.29, 5.47, 14.59], [-7.29, 1.82, 14.59], [-9.11, 5.47, 15.88], [-9.11, 1.82, 15.88], [-9.11, 3.65, 17.17], [-5.47, 3.65, 17.17], [-10.94, 3.65, 18.46], [-7.29, 3.65, 18.46], [-7.32, 5.45, 19.73], [-7.3, 1.81, 19.76], [-9.12, 5.45, 21.07], [-9.15, 1.85, 21.05], [-9.19, 3.65, 22.38], [-5.42, 3.57, 22.23], [-7.32, 0.26, 23.43], [-7.27, 3.72, 23.44], [-6.95, 1.91, 24.79], [-12.76, 7.29, 6.74], [-14.11, 7.29, 8.28], [-11.42, 7.29, 8.29], [-7.29, -1.82, 9.44], [-10.94, 5.47, 9.44], [-9.12, -1.8, 10.74], [-12.76, 5.44, 10.74], [-12.76, 7.29, 12.01], [-9.11, 7.29, 12.03], [-10.94, -3.65, 13.3], [-10.94, 7.29, 13.3], [-7.29, -1.82, 14.59], [-10.94, 5.47, 14.59], [-9.11, -1.82, 15.88], [-12.76, 5.47, 15.88], [-12.76, 7.29, 17.17], [-9.11, 7.29, 17.17], [-10.94, -3.65, 18.46], [-10.94, 7.29, 18.46], [-7.28, -1.81, 19.75], [-10.93, 5.46, 19.75], [-9.1, -1.76, 21.03], [-12.77, 5.43, 21.01], [-12.7, 7.27, 22.29], [-9.04, 7.33, 22.34], [-10.95, 3.67, 23.92], [-10.85, 6.91, 23.43], [-10.55, 5.59, 25.04], [-1.83, 3.64, 6.74], [-3.18, 3.64, 8.28], [-11.42, -0.0, 8.29], [-10.94, 1.82, 9.44], [-10.94, -1.82, 9.44], [-12.76, 1.85, 10.74], [-1.82, 1.8, 10.74], [-1.82, 3.64, 12.01], [-9.11, -0.0, 12.03], [-3.65, 3.65, 13.3], [-10.94, 0.0, 13.3], [-10.94, 1.82, 14.59], [-10.94, -1.82, 14.59], [-1.82, 5.47, 15.88], [-1.82, 1.82, 15.88], [-1.82, 3.65, 17.17], [-9.11, 0.0, 17.17], [-3.65, 3.65, 18.46], [-10.94, 0.0, 18.46], [-10.96, 1.84, 19.75], [-10.93, -1.81, 19.75], [-12.75, 1.82, 21.09], [-1.85, 1.88, 21.01], [-1.87, 3.65, 22.38], [-9.21, 0.05, 22.35], [-10.94, -3.3, 23.31], [-11.07, -0.03, 23.8], [-10.54, -2.01, 24.92], [-5.47, 7.29, 6.74], [-6.82, 7.29, 8.28], [-4.12, 7.29, 8.29], [-3.65, 9.11, 9.44], [-3.64, 5.47, 9.44], [-5.47, 9.14, 10.74], [-5.47, 5.44, 10.74], [-5.47, 7.29, 12.01], [-12.76, 3.65, 12.03], [-7.29, 7.29, 13.3], [-3.65, 7.29, 13.3], [-3.65, 9.11, 14.59], [-3.65, 5.47, 14.59], [-5.47, 9.11, 15.88], [-5.47, 5.47, 15.88], [-5.47, 7.29, 17.17], [-12.76, 3.65, 17.17], [-7.29, 7.29, 18.46], [-3.65, 7.29, 18.46], [-3.63, 9.13, 19.72], [-3.61, 5.46, 19.73], [-5.46, 9.18, 20.95], [-5.46, 5.39, 20.93], [-5.52, 7.29, 22.07], [-12.78, 3.68, 22.43], [-3.69, 3.66, 23.73], [-3.81, 6.92, 23.26], [-4.32, 5.58, 24.84], [-5.47, -0.0, 6.74], [-6.82, -0.0, 8.28], [-4.12, -0.0, 8.29], [-3.65, 1.82, 9.44], [-7.29, 9.11, 9.44], [-5.47, 1.85, 10.74], [-9.12, 9.09, 10.74], [-5.47, -0.0, 12.01], [-1.82, -0.0, 12.03], [-7.29, 0.0, 13.3], [-3.65, 0.0, 13.3], [-3.65, 1.82, 14.59], [-7.29, 9.11, 14.59], [-5.47, 1.82, 15.88], [-5.47, -1.82, 15.88], [-5.47, 0.0, 17.17], [-1.82, 0.0, 17.17], [-7.29, 0.0, 18.46], [-3.65, 0.0, 18.46], [-3.65, 1.81, 19.72], [-7.3, 9.13, 19.72], [-5.45, 1.74, 21.04], [-5.45, -1.81, 21.05], [-5.4, -0.07, 22.41], [-1.85, 0.07, 22.28], [-7.13, 7.36, 23.62], [-3.56, -0.01, 23.89], [-6.46, 9.07, 24.75], [-5.35, 7.56, 49.25], [-13.01, 6.92, 49.27], [-12.37, 1.04, 47.27], [-9.23, -2.3, 47.56], [-3.66, 9.08, 47.7], [-11.28, 3.53, 47.69], [-10.85, -0.72, 46.48], [-3.61, 4.91, 46.26], [-5.48, 10.19, 46.18], [-12.8, 4.71, 45.94], [-11.81, 6.58, 44.73], [-2.74, 6.55, 44.67], [-9.95, 1.12, 44.77], [-0.86, 1.15, 44.73], [-4.53, 7.48, 43.38], [-13.5, 7.52, 43.24], [-11.95, 1.97, 43.24], [-2.7, 2.01, 43.11], [-1.79, 3.83, 41.76], [-9.09, -1.64, 41.76], [-3.62, 9.3, 41.76], [-10.9, 3.83, 41.76], [-10.91, -0.72, 40.4], [-3.48, 4.79, 40.27], [-5.57, 10.17, 40.27], [-12.73, 4.74, 40.14], [-11.82, 6.57, 38.79], [-2.71, 6.57, 38.79], [-10.0, 1.1, 38.78], [-0.88, 1.1, 38.78], [-4.53, 7.48, 37.43], [-13.5, 7.52, 37.3], [-11.95, 1.97, 37.3], [-2.7, 2.01, 37.16], [-1.79, 3.83, 35.81], [-9.09, -1.64, 35.81], [-3.62, 9.3, 35.81], [-10.9, 3.83, 35.81], [-10.91, -0.72, 34.46], [-3.48, 4.79, 34.33], [-5.57, 10.17, 34.33], [-12.73, 4.74, 34.19], [-11.82, 6.57, 32.84], [-2.71, 6.57, 32.84], [-10.0, 1.1, 32.84], [-0.88, 1.1, 32.84], [-4.53, 7.48, 31.49], [-13.5, 7.52, 31.36], [-11.95, 1.97, 31.35], [-2.7, 2.01, 31.22], [-1.76, 3.83, 29.94], [-9.12, -1.66, 29.85], [-3.64, 9.31, 29.8], [-10.9, 3.83, 29.81], [-10.95, -0.68, 28.48], [-3.45, 4.58, 28.42], [-1.92, -0.61, 28.29], [-12.85, 4.49, 28.12], [-11.58, 6.28, 27.14], [-2.35, 5.95, 26.76], [-9.79, 1.1, 26.97], [-1.47, 1.55, 26.79], [-11.44, 1.82, 25.11], [-3.61, 1.92, 25.22], [-10.82, 5.73, 49.25], [-7.54, 8.75, 49.27], [-6.9, 2.87, 47.27], [-3.76, -0.48, 47.56], [-9.13, 7.26, 47.7], [-5.81, 5.35, 47.69], [-5.38, 1.1, 46.48], [-9.07, 3.09, 46.26], [-10.95, 8.37, 46.18], [-7.33, 6.54, 45.94], [-6.34, 8.41, 44.73], [-8.2, 4.73, 44.67], [-4.48, 2.94, 44.77], [-6.33, -0.67, 44.73], [-9.99, 5.66, 43.38], [-8.03, 9.34, 43.24], [-6.49, 3.79, 43.24], [-8.17, 0.19, 43.11], [-7.26, 2.01, 41.76], [-3.62, 0.19, 41.76], [-9.09, 7.48, 41.76], [-5.44, 5.66, 41.76], [-5.44, 1.1, 40.4], [-8.95, 2.96, 40.27], [-11.04, 8.35, 40.27], [-7.26, 6.57, 40.14], [-6.35, 8.39, 38.79], [-8.17, 4.74, 38.79], [-4.53, 2.92, 38.78], [-6.35, -0.72, 38.78], [-9.99, 5.66, 37.43], [-8.03, 9.34, 37.3], [-6.49, 3.79, 37.3], [-8.17, 0.19, 37.16], [-7.26, 2.01, 35.81], [-3.62, 0.19, 35.81], [-9.09, 7.48, 35.81], [-5.44, 5.66, 35.81], [-5.44, 1.1, 34.46], [-8.95, 2.96, 34.33], [-11.04, 8.35, 34.33], [-7.26, 6.57, 34.19], [-6.35, 8.39, 32.84], [-8.17, 4.74, 32.84], [-4.53, 2.92, 32.84], [-6.35, -0.72, 32.84], [-9.99, 5.66, 31.49], [-8.03, 9.34, 31.36], [-6.49, 3.79, 31.35], [-8.17, 0.19, 31.22], [-7.33, 2.03, 29.93], [-3.57, 0.2, 29.91], [-9.11, 7.46, 29.9], [-5.36, 5.67, 29.86], [-5.52, 0.98, 28.77], [-8.83, 3.1, 28.32], [-11.08, 8.27, 28.38], [-7.21, 6.68, 28.28], [-6.98, 8.77, 27.05], [-7.36, 4.61, 26.99], [-5.19, 2.98, 27.16], [-5.79, -1.0, 27.12], [-6.91, 5.47, 24.74], [-7.84, -0.2, 25.62]], "largest_force_eV_per_A": 0.065}, "notes_on_the_results": {"known_limit": "Our DFT code often warns that a k-mesh, which is shifted off Γ, lacks the crystal's symmetry. For 107 bulk crystals with that warning, the HSE06 gaps were within 0.1 eV of VASP's. Its effect on the slabs is untested. ", "warnings": ["BeSe's bare levels, and so the dipole, are those of its partly filled plane, and may be far from a real surface's. So may the line-up, where the crystals hardly bond.", "ZnSnAs₂'s bare levels, and so the dipole, are those of its partly filled plane, and may be far from a real surface's. So may the line-up, where the crystals hardly bond.", "The joined cell has rearranged, moving an atom of As in ZnSnAs₂ by 1.9 Å, and another search could end elsewhere.", "The crystals have begun to react or mix, and the values include that. These atoms have lost at least half of their shortest bonds to their own crystal, and are bonded to the other: 1 As of ZnSnAs₂ (from Sn to Be)."]}, "run_times": ["structure search with the learned potential PET-MAD and D3 (268 atoms): 1,202 s on 16 vCPUs (AMD EPYC).", "r²SCAN+rVV10 potentials and edges of a bulk crystal in our DFT code, 2 runs (2 to 8 atoms): 5 to 6 s each on 16 vCPUs (AMD EPYC, Intel Xeon).", "HSE06 band edges of a bulk crystal in our DFT code, 2 runs (2 to 8 atoms): 9 s each on 16 vCPUs (AMD EPYC).", "r²SCAN+rVV10 relaxation of a slab in our DFT code, 7 runs (128 to 268 atoms): 131 to 1,639 s each on 16 vCPUs (AMD EPYC, Intel Xeon).", "r²SCAN+rVV10 single point of a slab in our DFT code, 7 runs (128 to 268 atoms): 53 to 522 s each on 16 vCPUs (AMD EPYC, Intel Xeon)."]}